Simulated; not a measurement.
{"series": "Clusters of 6 In atoms", "what_changes": "the substrate", "about": "These values are gathered from the members' own records, and the series may have further members that aren't given here. A pair of members is compared in the methods that have both. The methods disagree on it if two put it in opposite orders, each by more than any stated margin, and it's otherwise too close to tell if one is within that margin. Signs are counted likewise. A percentage is null where the mean size is within the margin. Agreement between methods doesn't show that they're right.", "quantities": [{"quantity": "heaped less flat, for the whole cluster (positive if flat is lower), in eV", "methods_and_checks": ["Slab DFT in our DFT code, on the lowest flat and heaped clusters that a search with learned potentials and DFT found. Each semilocal method relaxed those, and any hybrid's or VASP's values are single points. A positive binding is a gain. One that breaks or much stretches a bond of the slab counts as reacted, and is used only where no other was found, or where most clusters react. A cluster is heaped if an atom sits on top of others, or stands over 1.2 Å above one and clearly further from the slab, so an upright one counts. Any other is called flat, and can be tilted, puckered or even three-dimensional. Either may be a saddle. This method missed our own marks against measurements. In r²SCAN+rVV10, dimers' binding on metals had a median error of 47% (0.09 eV; always guessing the measured median gives 34%), too strong in 6 of 14, with the right sign in 10 of 11 changes over 0.1 eV. Lone atoms' binding, nearly all on metals, had a median error of 26% (0.53 eV; always guessing the measured median gives 15%), too strong in 21 of 26, with the right sign in 48 of 62 changes over 0.1 eV. Whether the flat cluster of six is the lower gave the observed wetting in 50 of 59 pairs, and wrongly said 'wets' in 9 and 'does not wet' in 0, while guessing that metals alone are wetted gets 50. No nitride, silica or passivated face was among these. The search can miss a form's lowest cluster, and the slab, its mesh or a sheet's cell can be too small. A search of twice the effort from another seed, on 25 random pairs whose surface mostly stays intact, ended over 0.1 eV lower for 8 of 129 structures and as much higher for 1 (by at most 1.2 eV, or 11% of that one's binding against free atoms). It found 6 forms that the first hadn't, and missed 3. With a denser mesh (and a metal one layer thicker) or a wider sheet, the binding per atom of 12 clusters of four against free atoms moved by at most 0.09 eV (2%). Heaped less flat moved by at most 0.11 eV (10% of its mean size), but for one case whose new search missed the lowest heap, by 2.0 eV."], "members": [{"member": "Ag(111)", "note": "Its own record lists doubts.", "r²SCAN+rVV10": 0.77, "RPBE": 0.45, "PBEsol": 0.7}, {"member": "Al(111)", "note": "Its own record lists doubts.", "r²SCAN+rVV10": 0.57}, {"member": "Ir(111)", "note": "Its own record lists doubts.", "r²SCAN+rVV10": 1.13, "RPBE": 0.69, "PBEsol": 1.04}, {"member": "Mo(110)", "note": "Its own record lists doubts.", "r²SCAN+rVV10": 1.08, "RPBE": 0.79, "PBEsol": 1.05}, {"member": "Mo(110), with half a layer of O in threefold hollows (2×1)", "note": "Its own record lists doubts.", "r²SCAN+rVV10": 0.61, "PBEsol": 0.45}, {"member": "Pt(111)", "note": "Its own record lists doubts.", "r²SCAN+rVV10": 1.4, "RPBE": 1.08, "PBEsol": 1.2}, {"member": "Rh(111)", "note": "Its own record lists doubts.", "PBEsol": 1.16, "r²SCAN+rVV10": 1.22, "RPBE": 0.82}, {"member": "Ru(0001)", "note": "Its own record lists doubts.", "r²SCAN+rVV10": 1.38, "RPBE": 0.96, "PBEsol": 1.33}, {"member": "Ru(0001), with a full layer of H in fcc hollows", "note": "Its own record lists doubts.", "r²SCAN+rVV10": 0.33, "RPBE": 0.19, "PBEsol": 0.26}, {"member": "Ru(0001), with a quarter layer of O in hcp hollows (2×2)", "note": "Its own record lists doubts.", "r²SCAN+rVV10": 0.77, "PBEsol": 0.74}, {"member": "Si(100)-(2×1), with one H on each dimer atom", "note": "Its flat form's atoms differ in height by 1.4 Å, so that form isn't a level layer. Its own record lists doubts.", "r²SCAN+rVV10": -0.88, "rev-vdW-DF2": -0.81, "HSE06+D3(BJ)": -0.74}, {"member": "Si(111), with one CH₃ on each top Si atom", "note": "A cluster on top may be only metastable, and bindings can't be compared between metals here.", "r²SCAN+rVV10": -0.34, "PBEsol": -0.38, "rev-vdW-DF2": -0.16, "HSE06+D3(BJ)": -0.15}, {"member": "Si(111), with one H on each top Si atom", "note": "Its own record lists doubts.", "r²SCAN+rVV10": -0.59, "rev-vdW-DF2": -0.57, "HSE06+D3(BJ)": -0.23}, {"member": "Ta(110)", "note": "Its own record lists doubts.", "r²SCAN+rVV10": 0.88, "RPBE": 0.6, "PBEsol": 0.87}, {"member": "W(110)", "note": "Its own record lists doubts.", "r²SCAN+rVV10": 1.21, "RPBE": 0.76, "PBEsol": 1.08}, {"member": "W(110), with half a layer of O in threefold hollows (2×1)", "note": "Its flat form's atoms differ in height by 1.0 Å, so that form isn't a level layer. Its own record lists doubts.", "r²SCAN+rVV10": 0.34, "RPBE": 0.16, "PBEsol": 0.3}, {"member": "a free monolayer of MoS₂, with one top S in 16 missing", "note": "Its flat form's atoms differ in height by 2.1 Å, so that form isn't a level layer. Its own record lists doubts.", "r²SCAN+rVV10": 0.05, "PBEsol": 0.03, "rev-vdW-DF2": 0.11, "HSE06+D3(BJ)": 0.25}, {"member": "bare C54-TiSi₂(001)", "note": "Its own record lists doubts.", "r²SCAN+rVV10": -0.02, "RPBE": -0.05, "PBEsol": -0.04}, {"member": "bare GaAs(110)", "note": "Its flat form's atoms differ in height by 1.6 Å, so that form isn't a level layer. Its own record lists doubts.", "r²SCAN+rVV10": 0.59, "PBEsol": 0.56, "HSE06+D3(BJ)": 0.61}, {"member": "bare Ge(100), with buckled dimers (p(2×2))", "note": "Its flat form's atoms differ in height by 1.3 Å, so that form isn't a level layer. In rev-vdW-DF2 its lone adatom is another, from a wider search.", "r²SCAN+rVV10": 0.68, "PBEsol": 0.7, "rev-vdW-DF2": 0.67, "HSE06+D3(BJ)": 0.74}, {"member": "bare InP(110)", "note": "Its flat form's atoms differ in height by 1.7 Å, so that form isn't a level layer.", "r²SCAN+rVV10": 0.54, "PBEsol": 0.53, "rev-vdW-DF2": 0.55, "HSE06+D3(BJ)": 0.55}, {"member": "bare MgO(100)", "r²SCAN+rVV10": 0.5, "PBEsol": 0.37, "rev-vdW-DF2": 0.36, "HSE06+D3(BJ)": 0.6}, {"member": "bare RuO₂(110)", "note": "Its own record lists doubts.", "PBEsol": 0.35, "r²SCAN+rVV10": 0.51}, {"member": "bare Si(100), with buckled dimers (p(2×2))", "note": "Its flat form's atoms differ in height by 1.2 Å, so that form isn't a level layer. In rev-vdW-DF2 its lone adatom is another, from a wider search. Its own record lists doubts.", "r²SCAN+rVV10": 1.25, "PBEsol": 1.15, "rev-vdW-DF2": 1.15, "HSE06+D3(BJ)": 1.25}, {"member": "bare TaC(100)", "note": "Its own record lists doubts.", "r²SCAN+rVV10": 0.36, "RPBE": 0.26, "PBEsol": 0.31}, {"member": "bare TiC(100)", "note": "Its own record lists doubts.", "r²SCAN+rVV10": 0.27, "RPBE": 0.19, "PBEsol": 0.18}, {"member": "bare TiN(100)", "note": "Its own record lists doubts.", "r²SCAN+rVV10": 0.27, "RPBE": 0.05, "PBEsol": 0.18}, {"member": "bare ZrN(100)", "note": "Its own record lists doubts.", "r²SCAN+rVV10": 0.6, "RPBE": 0.37, "PBEsol": 0.59}, {"member": "bare cubic TaN(100), distorted", "note": "Its own record lists doubts.", "PBEsol": 0.52, "r²SCAN+rVV10": 0.56, "RPBE": 0.41}, {"member": "bare monoclinic HfO₂(-111)", "note": "Its flat form's atoms differ in height by 0.9 Å, so that form isn't a level layer. Its own record lists doubts.", "r²SCAN+rVV10": 0.24, "PBEsol": 0.12, "rev-vdW-DF2": 0.21, "HSE06+D3(BJ)": 0.16}, {"member": "bare rutile TiO₂(110)", "note": "Its flat form's atoms differ in height by 0.9 Å, so that form isn't a level layer. Its own record lists doubts.", "r²SCAN+rVV10": 0.32, "PBEsol": -0.04, "HSE06+D3(BJ)": 0.17}, {"member": "bare tetragonal W₂N(001), of the β-Mo₂N type", "note": "Its own record lists doubts.", "PBEsol": 0.37, "r²SCAN+rVV10": 0.47, "RPBE": 0.29}, {"member": "bare α-Al₂O₃(0001)", "note": "Its flat form's atoms differ in height by 1.9 Å, so that form isn't a level layer.", "r²SCAN+rVV10": -0.07, "PBEsol": -0.21, "rev-vdW-DF2": 0.17, "HSE06+D3(BJ)": 0.09}, {"member": "bare β-Mo₂N(001)", "note": "Its own record lists doubts.", "PBEsol": 0.45, "r²SCAN+rVV10": 0.52, "RPBE": 0.33}, {"member": "bare β-Si₃N₄(0001)", "r²SCAN+rVV10": 1.11, "PBEsol": 1.09, "rev-vdW-DF2": 1.2, "HSE06+D3(BJ)": 1.27}, {"member": "graphene", "r²SCAN+rVV10": -0.29, "PBEsol": -0.39, "rev-vdW-DF2": -0.13}, {"member": "hydroxylated monoclinic HfO₂(-111), with 2.3 terminal OH and 2.3 bridging OH per nm²", "note": "Its flat form's atoms differ in height by 1.1 Å, so that form isn't a level layer.", "r²SCAN+rVV10": -0.44, "PBEsol": -0.45, "rev-vdW-DF2": -0.48, "HSE06+D3(BJ)": -0.41}, {"member": "hydroxylated α-Al₂O₃(0001), with 15.3 bridging OH per nm²", "note": "Its flat form's atoms differ in height by 1.1 Å, so that form isn't a level layer.", "r²SCAN+rVV10": -0.05, "PBEsol": -0.21, "rev-vdW-DF2": -0.02, "HSE06+D3(BJ)": 0.04}, {"member": "monolayer 1T-HfS₂", "note": "Its own record lists doubts.", "r²SCAN+rVV10": 0.39, "PBEsol": 0.34, "rev-vdW-DF2": 0.46, "HSE06+D3(BJ)": 0.49}, {"member": "monolayer 1T-PtSe₂", "note": "Its own record lists doubts.", "r²SCAN+rVV10": 0.44, "PBEsol": 0.3, "rev-vdW-DF2": 0.29, "HSE06+D3(BJ)": 0.58}, {"member": "monolayer 1T-SnS₂", "note": "A reacted structure lies 0.6 eV lower in r²SCAN+rVV10. Its own record lists doubts.", "r²SCAN+rVV10": 0.51, "PBEsol": 0.47, "rev-vdW-DF2": 0.67, "HSE06+D3(BJ)": 0.68}, {"member": "monolayer MoSe₂", "note": "Its own record lists doubts.", "r²SCAN+rVV10": 0.03, "PBEsol": -0.25, "rev-vdW-DF2": -0.09, "HSE06+D3(BJ)": 0.31}, {"member": "monolayer MoS₂", "note": "Its own record lists doubts.", "r²SCAN+rVV10": 0.12, "PBEsol": -0.18, "rev-vdW-DF2": 0.02, "HSE06+D3(BJ)": 0.34}, {"member": "monolayer MoTe₂", "note": "Its own record lists doubts.", "r²SCAN+rVV10": 0.1, "PBEsol": -0.14, "rev-vdW-DF2": 0.02, "HSE06+D3(BJ)": 0.43}, {"member": "monolayer WSe₂", "note": "Its own record lists doubts.", "r²SCAN+rVV10": -0.12, "PBEsol": -0.37, "rev-vdW-DF2": -0.24, "HSE06+D3(BJ)": 0.26}, {"member": "monolayer h-BN", "r²SCAN+rVV10": -0.29, "PBEsol": -0.37, "rev-vdW-DF2": -0.14, "HSE06+D3(BJ)": -0.09}, {"member": "α-cristobalite SiO₂(101) with 2.4 OSiMe₃ and 2.4 OH per nm²", "note": "Its heaped form reaches 3.1 Å deeper than the flat one, into the surface or a hollow of it, and so isn't a mound on top. Its own record lists doubts.", "r²SCAN+rVV10": -0.61, "PBEsol": -0.43, "rev-vdW-DF2": -0.45, "HSE06+D3(BJ)": -0.65}, {"member": "α-cristobalite SiO₂(101) with 4.9 F per nm²", "note": "Its flat form's atoms differ in height by 1.2 Å, so that form isn't a level layer. Its own record lists doubts.", "r²SCAN+rVV10": -0.41, "PBEsol": -0.35, "rev-vdW-DF2": -0.27, "HSE06+D3(BJ)": -0.25}, {"member": "α-cristobalite SiO₂(101) with 4.9 single silanols per nm²", "note": "Its flat form's atoms differ in height by 1.1 Å, so that form isn't a level layer. Its own record lists doubts.", "r²SCAN+rVV10": -0.22, "PBEsol": -0.2, "rev-vdW-DF2": -0.15, "HSE06+D3(BJ)": -0.13}, {"member": "β-Si₃N₄(10-10) with 4.5 NH₂ and 4.5 NH per nm²", "note": "Its flat form's atoms differ in height by 1.6 Å, so that form isn't a level layer.", "r²SCAN+rVV10": -1.07, "PBEsol": -1.33, "rev-vdW-DF2": -1.03, "HSE06+D3(BJ)": -0.67}], "agreement": {"margin": 0.05, "all methods": {"on_each_member's_sign": {"agree": 39, "disagree": 5, "too_close_to_tell": 5}, "on_each_pair's_order": {"agree": 990, "disagree": 36, "too_close_to_tell": 108}}, "PBEsol against r²SCAN+rVV10": {"on_each_member's_sign": {"agree": 40, "disagree": 2, "too_close_to_tell": 5}, "on_each_pair's_order": {"agree": 977, "disagree": 7, "too_close_to_tell": 97}, "mean_difference": -0.0887, "mean_absolute_difference_as_percent_of_the_mean_size": 18.6, "mean_absolute_difference_in_changes_between_members_as_percent_of_their_mean_size": 17.1}, "HSE06+D3(BJ) against r²SCAN+rVV10": {"on_each_member's_sign": {"agree": 22, "disagree": 2, "too_close_to_tell": 3}, "on_each_pair's_order": {"agree": 311, "disagree": 14, "too_close_to_tell": 26}, "mean_difference": 0.138, "mean_absolute_difference_as_percent_of_the_mean_size": 35.6, "mean_absolute_difference_in_changes_between_members_as_percent_of_their_mean_size": 24.5}, "rev-vdW-DF2 against r²SCAN+rVV10": {"on_each_member's_sign": {"agree": 20, "disagree": 1, "too_close_to_tell": 5}, "on_each_pair's_order": {"agree": 288, "disagree": 11, "too_close_to_tell": 26}, "mean_difference": 0.0292, "mean_absolute_difference_as_percent_of_the_mean_size": 22.4, "mean_absolute_difference_in_changes_between_members_as_percent_of_their_mean_size": 20.5}, "RPBE against r²SCAN+rVV10": {"on_each_member's_sign": {"agree": 16, "disagree": 0, "too_close_to_tell": 2}, "on_each_pair's_order": {"agree": 136, "disagree": 0, "too_close_to_tell": 17}, "mean_difference": -0.246, "mean_absolute_difference_as_percent_of_the_mean_size": 34.5, "mean_absolute_difference_in_changes_between_members_as_percent_of_their_mean_size": 29.4}}}, {"quantity": "binding per atom, against lone adatoms, in eV", "methods_and_checks": ["Slab DFT in our DFT code, on the lowest flat and heaped clusters that a search with learned potentials and DFT found. Each semilocal method relaxed those, and any hybrid's or VASP's values are single points. A positive binding is a gain. One that breaks or much stretches a bond of the slab counts as reacted, and is used only where no other was found, or where most clusters react. A cluster is heaped if an atom sits on top of others, or stands over 1.2 Å above one and clearly further from the slab, so an upright one counts. Any other is called flat, and can be tilted, puckered or even three-dimensional. Either may be a saddle. This method missed our own marks against measurements. In r²SCAN+rVV10, dimers' binding on metals had a median error of 47% (0.09 eV; always guessing the measured median gives 34%), too strong in 6 of 14, with the right sign in 10 of 11 changes over 0.1 eV. Lone atoms' binding, nearly all on metals, had a median error of 26% (0.53 eV; always guessing the measured median gives 15%), too strong in 21 of 26, with the right sign in 48 of 62 changes over 0.1 eV. Whether the flat cluster of six is the lower gave the observed wetting in 50 of 59 pairs, and wrongly said 'wets' in 9 and 'does not wet' in 0, while guessing that metals alone are wetted gets 50. No nitride, silica or passivated face was among these. The search can miss a form's lowest cluster, and the slab, its mesh or a sheet's cell can be too small. A search of twice the effort from another seed, on 25 random pairs whose surface mostly stays intact, ended over 0.1 eV lower for 8 of 129 structures and as much higher for 1 (by at most 1.2 eV, or 11% of that one's binding against free atoms). It found 6 forms that the first hadn't, and missed 3. With a denser mesh (and a metal one layer thicker) or a wider sheet, the binding per atom of 12 clusters of four against free atoms moved by at most 0.09 eV (2%). Heaped less flat moved by at most 0.11 eV (10% of its mean size), but for one case whose new search missed the lowest heap, by 2.0 eV."], "members": [{"member": "Ag(111)", "note": "Its own record lists doubts.", "r²SCAN+rVV10": 0.37, "RPBE": 0.25, "PBEsol": 0.32}, {"member": "Al(111)", "note": "Its own record lists doubts.", "r²SCAN+rVV10": 0.27, "RPBE": 0.13, "PBEsol": 0.25}, {"member": "Ir(111)", "note": "Its own record lists doubts.", "r²SCAN+rVV10": 0.1, "RPBE": -0.02, "PBEsol": 0.1}, {"member": "Mo(110)", "note": "Its own record lists doubts.", "r²SCAN+rVV10": 0.24, "RPBE": 0.14, "PBEsol": 0.23}, {"member": "Mo(110), with half a layer of O in threefold hollows (2×1)", "note": "Its own record lists doubts.", "r²SCAN+rVV10": 0.12, "PBEsol": 0.08}, {"member": "Pt(111)", "note": "Its own record lists doubts.", "r²SCAN+rVV10": -0.13, "RPBE": -0.19, "PBEsol": -0.13}, {"member": "Rh(111)", "note": "Its own record lists doubts.", "PBEsol": 0.1, "r²SCAN+rVV10": 0.11, "RPBE": 0.01}, {"member": "Ru(0001)", "note": "Its own record lists doubts.", "r²SCAN+rVV10": 0.17, "RPBE": 0.07, "PBEsol": 0.17}, {"member": "Ru(0001), with a full layer of H in fcc hollows", "note": "Its own record lists doubts.", "r²SCAN+rVV10": 0.05, "RPBE": -0.09, "PBEsol": 0.07}, {"member": "Ru(0001), with a quarter layer of O in hcp hollows (2×2)", "note": "Its own record lists doubts.", "r²SCAN+rVV10": 0.09, "PBEsol": 0.12}, {"member": "Si(100)-(2×1), with one H on each dimer atom", "note": "Its flat form's atoms differ in height by 1.4 Å, so that form isn't a level layer. Its own record lists doubts.", "r²SCAN+rVV10": 0.7, "PBEsol": 0.47, "rev-vdW-DF2": 0.6, "HSE06+D3(BJ)": 0.49}, {"member": "Si(111), with one CH₃ on each top Si atom", "note": "A cluster on top may be only metastable, and bindings can't be compared between metals here.", "r²SCAN+rVV10": 1.42, "PBEsol": 1.54, "rev-vdW-DF2": 1.35, "HSE06+D3(BJ)": 1.27}, {"member": "Si(111), with one H on each top Si atom", "note": "Its own record lists doubts.", "r²SCAN+rVV10": 0.97, "PBEsol": 0.76, "rev-vdW-DF2": 0.86, "HSE06+D3(BJ)": 0.76}, {"member": "Ta(110)", "note": "Its own record lists doubts.", "r²SCAN+rVV10": 0.27, "RPBE": 0.18, "PBEsol": 0.32}, {"member": "W(110)", "note": "Its own record lists doubts.", "r²SCAN+rVV10": 0.26, "RPBE": 0.15, "PBEsol": 0.26}, {"member": "W(110), with half a layer of O in threefold hollows (2×1)", "note": "Its flat form's atoms differ in height by 1.0 Å, so that form isn't a level layer. Its own record lists doubts.", "r²SCAN+rVV10": 0.04, "RPBE": -0.1, "PBEsol": 0.02}, {"member": "a free monolayer of MoS₂, with one top S in 16 missing", "note": "The lone adatom sits in the cell's one vacancy, so a binding against lone adatoms or smaller clusters sets one cluster on one vacancy against parts that each have their own. It's far weaker than the binding of an atom that arrives over the perfect sheet, and a negative value doesn't mean that the atoms repel. Its flat form's atoms differ in height by 2.1 Å, so that form isn't a level layer. Its own record lists doubts.", "r²SCAN+rVV10": -0.39, "PBEsol": -0.25, "rev-vdW-DF2": -0.35, "HSE06+D3(BJ)": -0.58}, {"member": "bare C54-TiSi₂(001)", "note": "Its own record lists doubts.", "r²SCAN+rVV10": 0.3, "RPBE": 0.2, "PBEsol": 0.31}, {"member": "bare CoSi₂(111), ending in a Si–Co–Si trilayer", "note": "Its own record lists doubts.", "r²SCAN+rVV10": -0.38, "RPBE": -0.4}, {"member": "bare GaAs(110)", "note": "Its flat form's atoms differ in height by 1.6 Å, so that form isn't a level layer. Its own record lists doubts.", "r²SCAN+rVV10": 0.39, "PBEsol": 0.42, "rev-vdW-DF2": 0.34, "HSE06+D3(BJ)": 0.39}, {"member": "bare Ge(100), with buckled dimers (p(2×2))", "note": "Its flat form's atoms differ in height by 1.3 Å, so that form isn't a level layer. In rev-vdW-DF2 its lone adatom is another, from a wider search.", "r²SCAN+rVV10": 0.35, "PBEsol": 0.27, "rev-vdW-DF2": 0.13, "HSE06+D3(BJ)": 0.43}, {"member": "bare InP(110)", "note": "Its flat form's atoms differ in height by 1.7 Å, so that form isn't a level layer.", "r²SCAN+rVV10": 0.4, "PBEsol": 0.41, "rev-vdW-DF2": 0.34, "HSE06+D3(BJ)": 0.43}, {"member": "bare MgO(100)", "r²SCAN+rVV10": 1.12, "PBEsol": 1.24, "rev-vdW-DF2": 1.09, "HSE06+D3(BJ)": 1.15}, {"member": "bare RuO₂(110)", "note": "Its own record lists doubts.", "PBEsol": -0.09, "r²SCAN+rVV10": -0.18}, {"member": "bare Si(100), with buckled dimers (p(2×2))", "note": "Its flat form's atoms differ in height by 1.2 Å, so that form isn't a level layer. In rev-vdW-DF2 its lone adatom is another, from a wider search. Its own record lists doubts.", "r²SCAN+rVV10": 0.34, "PBEsol": 0.19, "rev-vdW-DF2": 0.23, "HSE06+D3(BJ)": 0.41}, {"member": "bare TaC(100)", "note": "Its own record lists doubts.", "r²SCAN+rVV10": 0.34, "RPBE": 0.31, "PBEsol": 0.34}, {"member": "bare TiC(100)", "note": "Its own record lists doubts.", "r²SCAN+rVV10": 0.42, "RPBE": 0.29, "PBEsol": 0.46}, {"member": "bare TiN(100)", "note": "Its own record lists doubts.", "r²SCAN+rVV10": 0.57, "RPBE": 0.52, "PBEsol": 0.6}, {"member": "bare ZrN(100)", "note": "Its own record lists doubts.", "r²SCAN+rVV10": 0.27, "RPBE": 0.35, "PBEsol": 0.44}, {"member": "bare cubic TaN(100), distorted", "note": "Its own record lists doubts.", "PBEsol": 0.34, "r²SCAN+rVV10": 0.29, "RPBE": 0.28}, {"member": "bare monoclinic HfO₂(-111)", "note": "Its flat form's atoms differ in height by 0.9 Å, so that form isn't a level layer. Its own record lists doubts.", "r²SCAN+rVV10": 0.59, "PBEsol": 0.67, "rev-vdW-DF2": 0.6, "HSE06+D3(BJ)": 0.69}, {"member": "bare rutile TiO₂(110)", "note": "Its flat form's atoms differ in height by 0.9 Å, so that form isn't a level layer. Its own record lists doubts.", "r²SCAN+rVV10": -0.43, "PBEsol": -0.44, "rev-vdW-DF2": -0.53, "HSE06+D3(BJ)": -0.23}, {"member": "bare tetragonal W₂N(001), of the β-Mo₂N type", "note": "Its own record lists doubts.", "PBEsol": -0.07, "r²SCAN+rVV10": -0.04, "RPBE": -0.04}, {"member": "bare α-Al₂O₃(0001)", "note": "Its flat form's atoms differ in height by 1.9 Å, so that form isn't a level layer.", "r²SCAN+rVV10": 0.5, "PBEsol": 0.66, "rev-vdW-DF2": 0.51, "HSE06+D3(BJ)": 0.57}, {"member": "bare β-Mo₂N(001)", "note": "Its own record lists doubts.", "PBEsol": 0.08, "r²SCAN+rVV10": 0.13, "RPBE": 0.12}, {"member": "bare β-Si₃N₄(0001)", "r²SCAN+rVV10": 0.39, "PBEsol": 0.47, "rev-vdW-DF2": 0.33, "HSE06+D3(BJ)": 0.46}, {"member": "graphene", "r²SCAN+rVV10": 0.86, "PBEsol": 0.8, "rev-vdW-DF2": 0.72}, {"member": "hydroxylated monoclinic HfO₂(-111), with 2.3 terminal OH and 2.3 bridging OH per nm²", "note": "Its flat form's atoms differ in height by 1.1 Å, so that form isn't a level layer.", "r²SCAN+rVV10": 0.38, "PBEsol": 0.53, "rev-vdW-DF2": 0.42, "HSE06+D3(BJ)": 0.46}, {"member": "hydroxylated α-Al₂O₃(0001), with 15.3 bridging OH per nm²", "note": "Its flat form's atoms differ in height by 1.1 Å, so that form isn't a level layer.", "r²SCAN+rVV10": 0.86, "PBEsol": 1.03, "rev-vdW-DF2": 0.85, "HSE06+D3(BJ)": 0.73}, {"member": "monolayer 1T-HfS₂", "note": "Its own record lists doubts.", "r²SCAN+rVV10": -0.21, "PBEsol": -0.26, "rev-vdW-DF2": -0.29, "HSE06+D3(BJ)": -0.18}, {"member": "monolayer 1T-PtSe₂", "note": "Its own record lists doubts.", "r²SCAN+rVV10": 0.23, "PBEsol": 0.21, "rev-vdW-DF2": 0.11, "HSE06+D3(BJ)": 0.3}, {"member": "monolayer 1T-SnS₂", "note": "A reacted structure lies 0.6 eV lower in r²SCAN+rVV10. Its own record lists doubts.", "r²SCAN+rVV10": -0.1, "PBEsol": -0.15, "rev-vdW-DF2": -0.19, "HSE06+D3(BJ)": 0.0}, {"member": "monolayer MoSe₂", "note": "Its own record lists doubts.", "r²SCAN+rVV10": 0.63, "PBEsol": 0.72, "rev-vdW-DF2": 0.59, "HSE06+D3(BJ)": 0.43}, {"member": "monolayer MoS₂", "note": "Its own record lists doubts.", "r²SCAN+rVV10": 0.54, "PBEsol": 0.64, "rev-vdW-DF2": 0.5, "HSE06+D3(BJ)": 0.36}, {"member": "monolayer MoTe₂", "note": "Its own record lists doubts.", "r²SCAN+rVV10": 0.56, "PBEsol": 0.66, "rev-vdW-DF2": 0.58, "HSE06+D3(BJ)": 0.25}, {"member": "monolayer WSe₂", "note": "Its own record lists doubts.", "r²SCAN+rVV10": 0.89, "PBEsol": 0.9, "rev-vdW-DF2": 0.78, "HSE06+D3(BJ)": 0.81}, {"member": "monolayer h-BN", "r²SCAN+rVV10": 1.4, "PBEsol": 1.54, "rev-vdW-DF2": 1.32, "HSE06+D3(BJ)": 1.26}, {"member": "α-cristobalite SiO₂(101) with 2.4 OSiMe₃ and 2.4 OH per nm²", "note": "In r²SCAN+rVV10 the lone adatom has sunk into the surface, while 5 of the 6 atoms of the cluster that the energies use lie over 1.5 Å higher. So its bindings against lone adatoms include the cost of bringing those up, and don't say how atoms bind when they meet on top of the surface. Its heaped form reaches 3.1 Å deeper than the flat one, into the surface or a hollow of it, and so isn't a mound on top. Its own record lists doubts.", "r²SCAN+rVV10": 1.04, "PBEsol": 1.24, "rev-vdW-DF2": 1.04, "HSE06+D3(BJ)": 0.84}, {"member": "α-cristobalite SiO₂(101) with 4.9 F per nm²", "note": "Its flat form's atoms differ in height by 1.2 Å, so that form isn't a level layer. Its own record lists doubts.", "r²SCAN+rVV10": 1.39, "PBEsol": 1.57, "rev-vdW-DF2": 1.31, "HSE06+D3(BJ)": 1.22}, {"member": "α-cristobalite SiO₂(101) with 4.9 single silanols per nm²", "note": "Its flat form's atoms differ in height by 1.1 Å, so that form isn't a level layer. Its own record lists doubts.", "r²SCAN+rVV10": 1.06, "PBEsol": 1.19, "rev-vdW-DF2": 1.02, "HSE06+D3(BJ)": 0.95}, {"member": "β-Si₃N₄(10-10) with 4.5 NH₂ and 4.5 NH per nm²", "note": "Its flat form's atoms differ in height by 1.6 Å, so that form isn't a level layer.", "r²SCAN+rVV10": 0.99, "PBEsol": 1.16, "rev-vdW-DF2": 0.95, "HSE06+D3(BJ)": 0.79}], "agreement": {"margin": 0.04, "PBEsol against r²SCAN+rVV10": {"on_each_member's_sign": {"agree": 48, "disagree": 0, "too_close_to_tell": 2}, "on_each_pair's_order": {"agree": 1088, "disagree": 21, "too_close_to_tell": 116}, "mean_difference": 0.0316, "mean_absolute_difference_as_percent_of_the_mean_size": 15.7, "mean_absolute_difference_in_changes_between_members_as_percent_of_their_mean_size": 21.4}, "rev-vdW-DF2 against r²SCAN+rVV10": {"on_each_member's_sign": {"agree": 28, "disagree": 0}, "on_each_pair's_order": {"agree": 348, "disagree": 0, "too_close_to_tell": 30}, "mean_difference": -0.0593, "mean_absolute_difference_as_percent_of_the_mean_size": 9.9, "mean_absolute_difference_in_changes_between_members_as_percent_of_their_mean_size": 11.6}, "HSE06+D3(BJ) against r²SCAN+rVV10": {"on_each_member's_sign": {"agree": 26, "disagree": 0, "too_close_to_tell": 1}, "on_each_pair's_order": {"agree": 296, "disagree": 17, "too_close_to_tell": 38}, "mean_difference": -0.0574, "mean_absolute_difference_as_percent_of_the_mean_size": 18.7, "mean_absolute_difference_in_changes_between_members_as_percent_of_their_mean_size": 26.9}, "RPBE against r²SCAN+rVV10": {"on_each_member's_sign": {"agree": 15, "disagree": 1, "too_close_to_tell": 4}, "on_each_pair's_order": {"agree": 150, "disagree": 4, "too_close_to_tell": 36}, "mean_difference": -0.0745, "mean_absolute_difference_as_percent_of_the_mean_size": 34.7, "mean_absolute_difference_in_changes_between_members_as_percent_of_their_mean_size": 28.7}}}]}